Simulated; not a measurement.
{"series": "The ideal strength of D0₂₂ crystals in compression along [0 0 1]", "what_changes": "the crystal", "about": "These values are gathered from the members' own records, and the series may have further members that aren't given here. A pair of members is compared in the methods that have both. The methods disagree on it if two put it in opposite orders, each by more than any stated margin, and it's otherwise too close to tell if one is within that margin. Signs are counted likewise. A percentage is null where the mean size is within the margin. Agreement between methods doesn't show that they're right.", "quantities": [{"quantity": "the peak stress, in GPa", "methods_and_checks": ["The ideal strength is the first peak of the true stress against the engineering strain, along a path that keeps the cell's periodicity and the symmetry that the load leaves. It is an upper bound for a crystal with no defects, and real ones usually fail far below it. Each functional followed its own path in VASP 6.6.1 (a patched build). Values of this sort haven't been checked against measurements."], "members": [{"member": "D0₂₂ NbAl3", "r2SCAN": 35.8, "PBEsol": 34.1, "RPBE": 32.6}, {"member": "D0₂₂ TaAl3", "r2SCAN": 35.6, "PBEsol": 33.3, "RPBE": 31.6}], "agreement": {"margin": 0.2, "all methods": {"on_each_member's_sign": {"agree": 2, "disagree": 0}, "on_each_pair's_order": {"agree": 0, "disagree": 0, "too_close_to_tell": 1}}, "PBEsol against r2SCAN": {"on_each_member's_sign": {"agree": 2, "disagree": 0}, "on_each_pair's_order": {"agree": 0, "disagree": 0, "too_close_to_tell": 1}, "mean_difference": -2.0, "mean_absolute_difference_as_percent_of_the_mean_size": 5.6, "mean_absolute_difference_in_changes_between_members_as_percent_of_their_mean_size": null}, "RPBE against r2SCAN": {"on_each_member's_sign": {"agree": 2, "disagree": 0}, "on_each_pair's_order": {"agree": 0, "disagree": 0, "too_close_to_tell": 1}, "mean_difference": -3.6, "mean_absolute_difference_as_percent_of_the_mean_size": 10.1, "mean_absolute_difference_in_changes_between_members_as_percent_of_their_mean_size": null}}}, {"quantity": "the strain at the peak, in per cent", "methods_and_checks": ["The ideal strength is the first peak of the true stress against the engineering strain, along a path that keeps the cell's periodicity and the symmetry that the load leaves. It is an upper bound for a crystal with no defects, and real ones usually fail far below it. Each functional followed its own path in VASP 6.6.1 (a patched build). Values of this sort haven't been checked against measurements."], "members": [{"member": "D0₂₂ NbAl3", "r2SCAN": 14.0, "PBEsol": 14.0, "RPBE": 14.0}, {"member": "D0₂₂ TaAl3", "r2SCAN": 14.0, "PBEsol": 13.2, "RPBE": 14.0}], "agreement": {"margin": 2.0, "all methods": {"on_each_member's_sign": {"agree": 2, "disagree": 0}, "on_each_pair's_order": {"agree": 0, "disagree": 0, "too_close_to_tell": 1}}, "PBEsol against r2SCAN": {"on_each_member's_sign": {"agree": 2, "disagree": 0}, "on_each_pair's_order": {"agree": 0, "disagree": 0, "too_close_to_tell": 1}, "mean_difference": -0.4, "mean_absolute_difference_as_percent_of_the_mean_size": 2.9, "mean_absolute_difference_in_changes_between_members_as_percent_of_their_mean_size": null}, "RPBE against r2SCAN": {"on_each_member's_sign": {"agree": 2, "disagree": 0}, "on_each_pair's_order": {"agree": 0, "disagree": 0, "too_close_to_tell": 1}, "mean_difference": 0.0, "mean_absolute_difference_as_percent_of_the_mean_size": 0.0, "mean_absolute_difference_in_changes_between_members_as_percent_of_their_mean_size": null}}}]}